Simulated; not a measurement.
{"formula": "AuI7", "space_group": "P-1", "property": "orbital make-up of the electronic states", "method": {"name": "r²SCAN+rVV10, with Löwdin's projections of the states", "program": "our DFT code", "known_error": "In our tests on 61 crystals, our DFT code and VASP agreed within 0.05 eV on a centre and 1 point on a share nine times in ten, but another choice of orbitals often changes a share by 10 to 60% of itself, and typically moves a centre by 0.1 eV, or by 0.3 for an early metal's d and 0.7 for a metal's p."}, "notes": ["Our DFT code projects the states on free atoms' orbitals, made orthogonal by Löwdin's method, and our own script averages over energy, so counts and shares are approximate.", "A shell's centre is the mean energy of the middle 80% of its filled states, over all its element's atoms, and its marks are the means around their 10% and 90% points. Its count includes its share of the bonds, so a formally empty shell has one too.", "Energies are from the valence-band top, and states are counted down to −12 eV, or −17 for I 5p. A shell may have gaps between its marks, so its centre is a mean and needn't be a level. Weight in a distant band can pull a mark far out, and the centre too.", "The shares of the highest filled and the lowest empty state are means over any states that are degenerate with them. Those within 0.3 eV can differ, since a flatter band nearby can outweigh that state.", "The rest of the states lies in shells that aren't named, such as most elements' outer s, or in no orbital, as between the atoms. Most metals' empty p shells aren't projected on, so their neighbours' counts and shares take in part of that weight.", "These states are calculated without spin–orbit coupling, which would split Au 5d and I 5p."], "caution": "The crystal's structure or ground state is in some doubt; see the notes after the results.", "structure": {"cell": {"a": 6.098, "b": 6.225, "c": 8.728, "alpha": 96.63, "beta": 90.51, "gamma": 99.84}, "sites": [["Au", "1a", 0, 0, 0], ["I", "1e", 0.5, 0.5, 0], ["I", "2i", 0.1798, 0.8705, 0.7395], ["I", "2i", 0.1846, 0.7436, 0.1694], ["I", "2i", 0.2985, 0.378, 0.4406]], "relaxed_in": "r²SCAN+rVV10", "starting_structure": "a guess, made by putting other elements into another crystal's structure, and relaxing or resizing it with learned potentials"}, "values": {"filled_shells": {"Au 5d": {"electrons_per_atom": 9.4, "centre_eV": -4.41, "lower_mark_eV": -5.7, "upper_mark_eV": -2.6}, "I 5p": {"electrons_per_atom": 5.1, "centre_eV": -2.07, "lower_mark_eV": -4.7, "upper_mark_eV": -0.5}}, "shares_within_0.3_eV_of_the_valence_band_top_percent": {"I 5p": 97, "Au 5d": 1, "the rest": 1}, "shares_within_0.3_eV_of_the_conduction_band_bottom_percent": {"I 5p": 81, "Au 5d": 16, "the rest": 3}, "shares_of_the_highest_filled_state_percent": {"I 5p": 99, "the rest": 1}, "shares_of_the_lowest_empty_state_percent": {"I 5p": 81, "Au 5d": 15, "the rest": 4}}, "ground_state": {"method": "r²SCAN+rVV10", "program": "our DFT code", "energy_above_hull_meV_per_atom": 16, "magnetic_order": "none"}, "notes_on_the_results": {"notes": ["The remaining notes are on the crystal's structure and ground state.", "The crystal's relaxation moved far from the starting structure.", "The crystal's relaxation began in space group P1 with 8 atoms in the primitive cell, and ended within 0.03 Å of the higher symmetry of space group P-1.", "In our tests on compounds of Rh, Ir, Pd, Pt or Au with oxygen or a halogen, so narrow a gap in r²SCAN+rVV10 was typically 45 to 65% narrower than HSE06's, which may itself be too wide."]}, "run_times": {"this_property": ["Our DFT code, r²SCAN+rVV10 single point with density of states (8 atoms, 100 k-points, 567-point k-mesh for the density of states): 2.3 min on 16 vCPUs (Intel Xeon)."]}}